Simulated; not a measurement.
{"property": "nucleation of a metal on a surface: a small cluster, flat against heaped", "metal": "Bi", "atoms": 2, "substrate": "bare θ-TaN(0001), ending in Ta", "series": ["Bi clusters on bare θ-TaN(0001), ending in Ta, by the number of atoms", "Clusters of 2 atoms on bare θ-TaN(0001), ending in Ta, by the metal", "Clusters of 2 Bi atoms, by the substrate"], "slab": "The slab was cut from the bulk crystal, with 7 atomic layers, and Ta outermost on both sides. The lowest 3 are held at the bulk's places. Its cell has 84 atoms. θ-TaN has the structure of WC, and isn't the usual hexagonal phase, ε. Barrier films are mostly cubic or amorphous.", "method": "Plane-wave PAW DFT, with a dipole correction, a 3×3 k-mesh and 0.15 eV of Gaussian smearing, from which the energies are extrapolated to none. PBEsol (cutoff 510 eV) chose the structures. r²SCAN+rVV10 (510 eV) and RPBE (510 eV) relaxed those again wherever they give a value, with no wider search. All are on r²SCAN+rVV10's lattice. In the DFT code each final energy had a search for lower electronic states with collinear spins, which doesn't try every magnetic order. There is no spin–orbit, zero-point or thermal term, and no vibrations were calculated. The free atom is in each method's lowest state, which needn't be the real atom's.", "search": "The learned potentials PET-MAD-S v1.6.0 and PET-OMat-S v1.0.0 (with D3) and a third one relaxed 350 random, grown and altered starts, and any that split or came within 4.3 Å of its periodic image was dropped. PBEsol at 450 eV on a 2×2 k-mesh shifted off Γ began to relax 10 of their low structures, and went on with 5, of which 3 had the full settings. A potential also chose some of the relaxations' steps, but every structure here ends on DFT's own forces (at most 0.06 eV/Å, or 0.08 in the other relaxed methods).", "definitions": "A cluster is heaped if an atom sits on top of others, or stands over 1.2 Å above one and clearly further from the slab, so an upright one counts. Any other is called flat, and can be tilted, puckered or even three-dimensional. Either may be a saddle. One under which a bond of the slab has parted counts apart, as reacted. Reactions, alloying and defects weren't searched for. But for their difference, the energies are of the lower of flat and heaped, and a positive binding is a gain.", "known_errors": "This method missed our own marks against measurements. In r²SCAN+rVV10, dimers' binding on metals had a median error of 47% (0.09 eV; always guessing the measured median gives 34%), too strong in 6 of 14, with the right sign in 10 of 11 changes over 0.1 eV. Lone atoms' binding, nearly all on metals, had a median error of 26% (0.53 eV; always guessing the measured median gives 15%), too strong in 21 of 26, with the right sign in 48 of 62 changes over 0.1 eV. Whether the flat cluster of six is the lower gave the observed wetting in 50 of 59 pairs, and wrongly said 'wets' in 9 and 'does not wet' in 0, while guessing that metals alone are wetted gets 50. No nitride, silica or passivated face was among these. A search of twice the effort from another seed, on 25 random pairs of this sort, ended over 0.1 eV lower for 8 of 129 structures and as much higher for 1 (by at most 1.2 eV, or 11% of that one's binding against free atoms). It found 6 forms that the first hadn't, and missed 3. With a denser mesh (and a metal one layer thicker) or a wider sheet, the binding per atom of 12 clusters of four against free atoms moved by at most 0.09 eV (2%). Heaped less flat moved by at most 0.11 eV (10% of its mean size), but for one case whose new search missed the lowest heap, by 2.0 eV.", "doubts": ["Some of these results are doubtful; see the notes after them."], "energies_eV": {"heaped less flat, for the whole cluster (positive if flat is lower)": {"PBEsol": 4.16, "RPBE": 3.67}, "binding per atom, against lone adatoms": {"PBEsol": -0.18, "r²SCAN+rVV10": -0.16, "RPBE": -0.19}, "binding of the last atom, against a lone adatom": {"PBEsol": -0.35, "r²SCAN+rVV10": -0.32, "RPBE": -0.39}, "binding per atom, against free atoms": {"PBEsol": 4.78, "r²SCAN+rVV10": 4.52, "RPBE": 3.86}}, "agreement_on_the_sign": {"heaped less flat, for the whole cluster (positive if flat is lower)": "all 2 methods agree", "binding per atom, against lone adatoms": "all 3 methods agree"}, "changes_of_form": ["In r²SCAN+rVV10 the heaped cluster became flat."], "structures_in_PBEsol": {"surface_cell_ang": [[10.15, 0.0], [-5.07, 8.79]], "flat": {"shape": "a line", "raised_atoms": 0, "distances_between_neighbours_ang": [3.3], "each_atom's_nearest_in_the_slab_ang": ["Ta 2.92, Ta 2.92, Ta 2.95", "Ta 2.80, Ta 2.90"], "heights_over_the_clean_slab's_highest_atom_but_H_ang": [2.36, 2.41], "largest_move_of_a_slab_atom_but_H_ang": 0.06, "bader_charge_e": -0.58, "atoms'_Hirshfeld_moments_muB": [0.0, 0.0], "moment_of_the_cell_muB": 0.0, "work_function_eV": 4.58, "binding_within_the_cluster_lifted_off_and_frozen_eV": 1.73, "binding_of_that_frozen_cluster_to_the_slab_eV": 7.83, "distance_to_its_periodic_image_ang": 6.9, "atoms_from_its_middle_ang": ["Bi -1.62 0.31 -0.02", "Bi 1.62 -0.31 0.02"], "nearest_slab_atoms_ang": ["Ta 2.72 -1.16 -2.40", "Ta 0.15 0.36 -2.39", "Ta -2.43 -1.19 -2.39", "Ta -2.43 1.84 -2.38", "Ta 2.67 1.76 -2.37"]}, "heaped": {"shape": "a line", "raised_atoms": 1, "distances_between_neighbours_ang": [2.71], "each_atom's_nearest_in_the_slab_ang": ["Ta 5.34", "Ta 2.91, Ta 2.95, Ta 2.96"], "heights_over_the_clean_slab's_highest_atom_but_H_ang": [5.09, 2.39], "largest_move_of_a_slab_atom_but_H_ang": 0.03, "bader_charge_e": -0.27, "atoms'_Hirshfeld_moments_muB": [0.0, 0.0], "moment_of_the_cell_muB": 0.0, "work_function_eV": 4.42, "binding_within_the_cluster_lifted_off_and_frozen_eV": 3.04, "binding_of_that_frozen_cluster_to_the_slab_eV": 2.36, "distance_to_its_periodic_image_ang": 10.1, "atoms_from_its_middle_ang": ["Bi -0.03 0.10 1.35", "Bi 0.03 -0.10 -1.35"], "nearest_slab_atoms_ang": ["Ta 0.87 -1.54 -3.74", "Ta -1.70 -0.05 -3.74", "Ta 0.87 1.44 -3.74"]}}, "lone_adatom": {"binding_against_the_free_atom_eV": {"PBEsol": 4.96, "r²SCAN+rVV10": 4.68, "RPBE": 4.06}, "in_PBEsol": {"each_atom's_nearest_in_the_slab_ang": ["Ta 2.89, Ta 2.90, Ta 2.91"], "heights_over_the_clean_slab's_highest_atom_but_H_ang": [2.32], "largest_move_of_a_slab_atom_but_H_ang": 0.06, "bader_charge_e": -0.37, "atoms'_Hirshfeld_moments_muB": [0.0], "moment_of_the_cell_muB": 0.0, "work_function_eV": 4.9}}, "free_atom's_unpaired_electrons": {"PBEsol": 3.0, "r²SCAN+rVV10": 3.0, "RPBE": 3.0}, "clean_slab_in_PBEsol": {"work_function_eV": 5.13}, "notes_on_the_results": {"doubts": ["The program questioned the state or energy of the flat cluster in r²SCAN+rVV10 (unconfirmed_state), the heaped cluster in r²SCAN+rVV10 (unconfirmed_state) and the clean slab in r²SCAN+rVV10 (lower_energy_magnetic_state, unconfirmed_state).", "The clean slab is magnetic in r²SCAN+rVV10, which may be an artefact, and the energies there include whatever of that magnetism the metal quenches."]}, "run_times": ["relaxations with a learned potential, and not DFT, 4 runs (85 to 86 atoms): 1 to 9 s each on one shared H100.", "search for a cluster's structures on the learned potential PET-MAD-S v1.6.0, 2 runs (85 to 86 atoms): 120 to 452 s each on 8 vCPUs (AMD EPYC, Intel Xeon).", "search for a cluster's structures on the learned potential PET-OMat-S v1.0.0, 2 runs (85 to 86 atoms): 79 to 345 s each on 8 vCPUs (AMD EPYC, Intel Xeon).", "PBEsol points of a first look at a cluster, in the DFT code, 4 runs (85 to 86 atoms): 100 to 124 s each on 8 vCPUs (AMD EPYC, AMD EPYC 9755, Intel Xeon).", "PBEsol points of a first look at a cluster (first steps chosen on PET-MAD-S v1.6.0, corrected to them), in the DFT code, 3 runs (85 to 86 atoms): 104 to 273 s each on 8 vCPUs (AMD EPYC, Intel Xeon).", "PBEsol points of a first look at a cluster (first steps chosen on PET-OMat-S v1.0.0, corrected to them), in the DFT code, 9 runs (85 to 86 atoms): 88 to 292 s each on 8 vCPUs (AMD EPYC, AMD EPYC 9755, Intel Xeon).", "PBEsol points that relax a cluster (first steps chosen on PET-OMat-S v1.0.0, corrected to them), in the DFT code, 3 runs (85 to 86 atoms): 105 to 292 s each on 8 vCPUs (AMD EPYC, Intel Xeon).", "PBEsol points that relax a cluster (first steps chosen on PET-MAD-S v1.6.0, corrected to them), in the DFT code, 3 runs (85 to 86 atoms): 188 to 439 s each on 8 vCPUs (AMD EPYC, Intel Xeon).", "PBEsol points that relax a cluster, with the search for lower states (first steps chosen on PET-OMat-S v1.0.0, corrected to them), in the DFT code, 2 runs (86 atoms): 734 to 1,053 s each on 16 vCPUs (AMD EPYC, Intel Xeon).", "PBEsol points that relax a cluster, with the search for lower states, in the DFT code (86 atoms): 804 s on 16 vCPUs (AMD EPYC).", "r²SCAN+rVV10 points that relax a cluster, with the search for lower states (first steps chosen on PET-OMat-S v1.0.0, corrected to them), in the DFT code (86 atoms): 7,031 s on 16 vCPUs (Intel Xeon 6975P-C).", "RPBE points that relax a cluster, with the search for lower states (first steps chosen on PET-OMat-S v1.0.0, corrected to them), in the DFT code (86 atoms): 617 s on 16 vCPUs (AMD EPYC).", "PBEsol single points of a cluster lifted off its slab, with the search for lower states, in the DFT code, 2 runs (2 atoms): 16 to 27 s each on 8 vCPUs (AMD EPYC 9755).", "r²SCAN+rVV10 points that relax a cluster, with the search for lower states, in the DFT code, 2 runs (86 atoms): 4,986 to 6,220 s each on 16 vCPUs (AMD EPYC, Intel Xeon).", "RPBE points that relax a cluster, with the search for lower states, in the DFT code (86 atoms): 1,749 s on 16 vCPUs (AMD EPYC 9R45).", "r²SCAN+rVV10 relaxation of a clean slab (84 atoms): 3,767 s on 16 vCPUs (AMD EPYC).", "PBEsol relaxation of a clean slab, 2 runs (84 atoms): 87 to 429 s each on 16 vCPUs (AMD EPYC).", "test of whether clusters break a slab's bonds, on the learned potential PET-MAD-S v1.6.0 (88 atoms): 146 s on 4 vCPUs (AMD EPYC).", "test of whether clusters break a slab's bonds, on the learned potential PET-OMat-S v1.0.0 (88 atoms): 86 s on 4 vCPUs (AMD EPYC).", "drawing of a cluster's random starts, 8 runs (85 to 88 atoms): 2 s each on 4 vCPUs (AMD EPYC, Intel Xeon).", "PBEsol points that relax a cluster, with the search for lower states (first steps chosen on PET-MAD-S v1.6.0, corrected to them), in the DFT code (85 atoms): 671 s on 16 vCPUs (AMD EPYC).", "r²SCAN+rVV10 points that relax a cluster, with the search for lower states (first steps chosen on PET-MAD-S v1.6.0, corrected to them), in the DFT code (85 atoms): 9,355 s on 16 vCPUs (Intel Xeon).", "RPBE relaxation of a clean slab, 2 runs (84 atoms): 118 to 482 s each on 16 vCPUs (AMD EPYC).", "RPBE points that relax a cluster, with the search for lower states (first steps chosen on PET-MAD-S v1.6.0, corrected to them), in the DFT code (85 atoms): 1,369 s on 16 vCPUs (AMD EPYC).", "PBEsol single point of a clean slab, with the search for lower states, in the DFT code (84 atoms): 392 s on 16 vCPUs (AMD EPYC).", "PBEsol states of a free atom in the DFT code (1 atoms): 16 s on 8 vCPUs (AMD EPYC).", "r²SCAN+rVV10 single point of a clean slab, with the search for lower states, in the DFT code (84 atoms): 2,877 s on 16 vCPUs (AMD EPYC).", "r²SCAN+rVV10 states of a free atom in the DFT code (1 atoms): 66 s on 8 vCPUs (AMD EPYC).", "RPBE single point of a clean slab, with the search for lower states, in the DFT code (84 atoms): 492 s on 16 vCPUs (AMD EPYC).", "RPBE states of a free atom in the DFT code (1 atoms): 24 s on 8 vCPUs (AMD EPYC)."]}